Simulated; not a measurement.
{"reaction": "TiCp(OH)Cl2 + H2O → TiCp(OH)2Cl + HCl", "what": "Protolysis in the gas: the OH of H2O takes the place of Cl on Ti, and that leaves with its H.", "abbreviations": {"Cp": "cyclopentadienyl, C5H5"}, "about": "One reaction of two uncharged molecules in the gas. The first is a precursor for atomic layer or chemical vapour deposition, a fragment of one or the product of its earlier exchanges, and the other a co-reactant, etchant, by-product or radical that it may meet. Such reactions run where doses overlap, and are only analogues of those on a surface. The reaction was listed by rule, so the same pair may react faster in another way, and its molecules may never have been made. Each is taken as a monomer, though some, such as BH3 and many of Al's, dimerise. Formulas show which atoms are joined, and no multiple bonds.", "method": {"program": "PySCF 2.15.1, in Gaussian basis sets with density fitting. Elements beyond Kr have scalar-relativistic core potentials, and lighter ones no relativity.", "search": "The learned potential OrbMol-v2 searched each molecule's shapes, conformers and spins. It sought the path from random guesses with the bonds half made, and by drawing the free molecules together, and followed each saddle down on both sides. Isomers of one complex are taken to interconvert freely.", "structures": "The lowest few forms of each molecule and the lowest path's saddles were relaxed in ωB97X-D3(BJ), in def2-TZVP with def2-SVP on C and H. So were that path's intermediates, and the reactants' complex and the deepest one where the potential binds them by over 34 kJ/mol, in one whole spin. That functional also gave the harmonic vibrations (by finite differences), the dipoles, the Mayer bond orders and the Hirshfeld charges, whose free atoms are spherical, spin-restricted Hartree–Fock ones.", "energies": "Single points on those structures in def2-TZVPD, with no counterpoise correction. ωB97M-V is the main method, and each molecule has the spin that is lowest in it. Open shells are unrestricted, and so is a singlet saddle, pair's complex or molecule with a partly filled d shell, where ωB97X-D3(BJ) finds that lower. Those states were tested for stability only in that functional, from which the others start. The d⁰ molecules of Cr, Ru and Os were tested too, unless a doubt says otherwise, but are taken as open shells only where all four functionals prefer that by 8 kJ/mol or more, since exact exchange favours it. Other singlet molecules are restricted and untested. r²SCAN has no exact exchange, and usually puts barriers too low. Spin–orbit coupling is left out, but for the levels of free O, OH and halogen atoms, which are from separate first-order PBE0 runs in our DFT code.", "CCSD(T)": "On restricted Hartree–Fock orbitals with a frozen core, in def2-TZVPP, plus MP2's change on going to def2-QZVPP. It isn't extrapolated to a complete basis. Transition metals' outer s and p shells, and the d shells of Ga to Br and In to I, are correlated in these valence bases with no counterpoise correction, which overbinds their saddles and complexes (by up to 26 kJ/mol, or 39%, in a few tests in MP2).", "thermal_terms": "Ideal gases at 1 bar, of rigid rotors with unscaled harmonic vibrations, each in one conformer. The entropy of modes under about 100 cm⁻¹ is damped by Grimme's formula. All the methods share these terms.", "rates": "Transition-state theory from the free reactants over each saddle, with Eckart's tunnelling. That is in series with their meeting, as hard spheres 5 Å across, and with the products' parting, by detailed balance with such a meeting (or for a single product, with its falling apart at kT/h). They're forward rates, in the limit of high pressure, with any complex in a steady state. An error of 10 kJ/mol changes one eightfold at 300 °C. The shared entropies' error can be tenfold too, and isn't in the spread."}, "known_errors": ["Against measurements on small molecules, ωB97M-V missed three of our five marks. Its reaction enthalpies are off by 7 kJ/mol on average (8%) in 27 cases with no transition metal, which passed, and by 20 (24%) in 14 with one, which missed. Its 16 rates of abstraction are off threefold on average, which passed. Its 12 other rates are off twentyfold, and their changes between like cases by 106%, which missed. The worst are its only two of transition metals: Ti(NMe2)4 with NH3 is ten million times too slow, for no known reason, and Fe(CO)4 with H2, which changes spin, 20,000 times too fast. Its 20 activation energies are off by 7 kJ/mol (42%), which missed. In that order CCSD(T), which lacks that Ti case, is off by 6%, 16%, elevenfold, eightfold and 21%. Four more cases have no calculated rate. Nearly all the rates are of silanes and germanes, and none is of Mo, W, Ru, Rh or Ir, nor of an exchange between centres, a silylation, an addition to an oxo or a transfer of O.", "In 47 random cases with a rate, most of them small, a separate search from other random starts gave one over ten times higher in 1 (2%), by 300,000 times, and over ten times lower in 2.", "DFT refines only the potential's lowest saddle for a stage, unless that fails. "], "molecules": {"TiCp(OH)Cl2": {"spin": "singlet", "reacting_bonds": ["Ti–Cl 2.23 Å, order 1.09"], "dipole_D": 3.13, "symmetry_number": 1}, "H2O": {"spin": "singlet", "reacting_bonds": ["H–O 0.96 Å, order 1.00"], "dipole_D": 2.05, "symmetry_number": 2}, "TiCp(OH)2Cl": {"spin": "singlet", "reacting_bonds": ["Ti–O 1.79 Å, order 1.15"], "dipole_D": 3.79, "symmetry_number": 1}, "HCl": {"spin": "singlet", "reacting_bonds": ["H–Cl 1.28 Å, order 0.99"], "dipole_D": 1.26, "symmetry_number": 1}}, "reaction_enthalpy_at_298_K_kJ_mol": {"ωB97M-V": 29.1, "PW6B95-D3(BJ)": 34.6, "PBE0-D3(BJ)": 35.8, "r²SCAN-D4": 30.7, "CCSD(T)": 32.4, "range": "6.7 kJ/mol, 21% of their mean size", "signs": "agree"}, "of_which_zero_point_kJ_mol": -7.7, "ωB97M-V_reaction_free_energy_at_1_bar_kJ_mol": {"100 °C": 30.3, "200 °C": 30.3, "300 °C": 30.1, "400 °C": 29.8}, "paths": [{"whole_spin": "singlet", "tries": 184, "path": "The lowest found. A lower one may exist.", "stages": [{"saddle_between": "the reactants' complex and the products' complex, by descents on the potential, whose saddle is like this one", "imaginary_mode_cm-1": "128i", "enthalpy_over_the_free_reactants_at_298_K_kJ_mol": {"ωB97M-V": 26.8, "PW6B95-D3(BJ)": 30.5, "PBE0-D3(BJ)": 24.7, "r²SCAN-D4": 19.8, "CCSD(T)": 31.3, "range": "11.5 kJ/mol, 43% of their mean size", "signs": "agree"}, "of_which_zero_point_kJ_mol": 3.7, "entropy_at_298_K_J_mol_K": -168.3, "parting": ["Ti–Cl 3.24 Å, order 0.26", "H–O 1.07 Å, order 0.66"], "forming": ["Ti–O 2.04 Å, order 0.63", "H–Cl 1.75 Å, order 0.36"], "charge_on_the_first_reactants_atoms_e": -0.11, "structure_Å": "Ti 0.00 0.00 0.00; C 1.06 1.26 1.62; H 1.12 0.82 2.62; C -0.01 2.03 1.10; H -0.92 2.30 1.64; C 0.28 2.32 -0.26; H -0.37 2.86 -0.95; C 1.52 1.72 -0.58; H 1.99 1.71 -1.57; C 1.99 1.06 0.58; H 2.89 0.44 0.65; Cl 1.58 -2.05 1.95; Cl -1.22 0.12 -1.86; O -1.07 -0.82 1.13; H -0.63 -1.33 1.84; O 1.23 -1.45 -0.73; H 1.51 -1.88 0.21; H 0.78 -2.12 -1.26"}], "lowest_complexes_found": [{"what": "the reactants' complex", "enthalpy_over_the_free_reactants_at_298_K_kJ_mol": {"ωB97M-V": -34.4, "PW6B95-D3(BJ)": -32.2, "PBE0-D3(BJ)": -34.9, "r²SCAN-D4": -35.2, "range": "3.0 kJ/mol, 9% of their mean size", "signs": "agree"}, "entropy_at_298_K_J_mol_K": -132.5, "parting": ["Ti–Cl 2.25 Å, order 1.02", "H–O 0.97 Å, order 0.97"], "forming": ["Ti–O 3.41 Å, order 0.08", "H–Cl 2.72 Å, order 0.03"], "charge_on_the_first_reactants_atoms_e": -0.07}]}], "rates": {"°C": [100, 200, 300, 400], "log10_rate_constant_cm3_per_molecule_and_s": {"ωB97M-V": [-19.0, -18.0, -17.4, -16.9], "PW6B95-D3(BJ)": [-19.5, -18.4, -17.7, -17.2], "PBE0-D3(BJ)": [-18.7, -17.8, -17.2, -16.7], "r²SCAN-D4": [-18.0, -17.3, -16.7, -16.4], "CCSD(T)": [-19.6, -18.5, -17.8, -17.3], "range": [1.6, 1.2, 1.1, 0.9]}, "ωB97M-V_log10_chance_per_collision": [-9.7, -8.8, -8.2, -7.8], "ωB97M-V_limited_at_300_°C_by": "a saddle", "ωB97M-V_tunnelling_factor_at_the_highest_saddle": [1.0, 1.0, 1.0, 1.0]}, "run_times": ["search over shapes, conformers and spins, with the learned potential OrbMol-v2, 4 runs (2 to 16 atoms): 10 to 68 s each on 4 vCPUs (AMD EPYC, Intel Xeon).", "ωB97X-D3(BJ) relaxations and vibrations, and single points in four functionals, in PySCF, 2 runs (15 to 16 atoms): 1,984 to 2,711 s each on 8 vCPUs (AMD EPYC).", "ωB97X-D3(BJ) relaxations and vibrations, and single points in four functionals, in PySCF, 2 runs (2 to 3 atoms): 8 to 18 s each on 4 vCPUs (AMD EPYC).", "search for a reaction's path, with the learned potential OrbMol-v2, 2 runs (18 atoms): 541 to 740 s each on 16 vCPUs (AMD EPYC).", "ωB97X-D3(BJ) saddle search and vibrations, and single points in four functionals, in PySCF (18 atoms): 2,713 s on 8 vCPUs (Intel Xeon).", "ωB97X-D3(BJ) relaxation of a complex, its vibrations, and single points in four functionals, in PySCF (18 atoms): 1,359 s on 8 vCPUs (AMD EPYC).", "CCSD(T) in a triple-zeta basis, and MP2 in that and a quadruple-zeta one, in PySCF, 3 runs (15 to 18 atoms): 4,192 to 11,080 s each on 32 vCPUs (AMD EPYC, Intel Xeon).", "CCSD(T) in a triple-zeta basis, and MP2 in that and a quadruple-zeta one, in PySCF, 2 runs (2 to 3 atoms): 4 to 5 s each on 4 vCPUs (AMD EPYC)."]}